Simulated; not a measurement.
{"formula": "K2VSeS2", "space_group": "P-1", "property": "Bader charges", "method": {"name": "r²SCAN+rVV10, with Bader's analysis of the density", "program": "our DFT code", "known_error": "In our tests on over 100 crystals, our DFT code's and VASP's mean charges of an element differed by 0.01 e in the median, and by about 0.3 e at most, in perchlorates, where our DFT code's match a calculation with all the electrons."}, "notes": ["Sites are numbered by element in the order of the structure's list, and are given only where an element's atoms differ by 0.05 e or more.", "A Bader charge is not an oxidation state: in a salt it's usually smaller, and in an alloy it also counts how the atoms share the space.", "Our own script averages the atoms' charges, and gives any maximum of the density on a bond between two like atoms of a non-metal or metalloid to those atoms."], "caution": "The crystal's structure or ground state is in some doubt; see the notes after the results.", "structure": {"cell": {"a": 6.761, "b": 7.198, "c": 8.293, "alpha": 74.04, "beta": 67.88, "gamma": 64.71}, "sites": [["K", "2i", 0.0823, 0.1987, 0.1417], ["K", "2i", 0.311, 0.5818, 0.3238], ["V", "2i", 0.3815, 0.0524, 0.6664], ["Se", "2i", 0.39, 0.8109, 0.9099], ["S", "2i", 0.1789, 0.365, 0.7239], ["S", "2i", 0.2632, 0.9674, 0.4897]], "relaxed_in": "r²SCAN+rVV10", "starting_structure": "a guess, made by putting other elements into another crystal's structure, and relaxing or resizing it with learned potentials"}, "values": {"mean_charges_e": {"K": 0.83, "V": 1.46, "Se": -1.01, "S": -1.06}, "charges_of_unlike_sites_e": {"S1": -1.08, "S2": -1.03}, "mean_basin_volumes_Å3": {"K": 21.8, "V": 10.6, "Se": 42.3, "S": 35.5}}, "ground_state": {"method": "r²SCAN+rVV10", "program": "our DFT code", "energy_above_hull_meV_per_atom": 5, "magnetic_order": "none"}, "notes_on_the_results": {"notes": ["The remaining notes are on the crystal's structure and ground state.", "At its size, the gap in r²SCAN+rVV10 is typically 20 to 40% too narrow, by our tests, and can be under half the real one."]}, "run_times": {"this_property": ["Our DFT code, r²SCAN+rVV10 single point with Bader charges (12 atoms, 120 k-points): 20 s on 16 vCPUs (Intel Xeon)."]}}